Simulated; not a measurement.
{"formula": "Hg3ZrO2F6", "space_group": "P-3m1", "property": "band gap", "method": {"name": "HSE06, without phonons or spin–orbit coupling, but for the values that name the coupling", "program": "dft", "known_error": "In our tests on 150 semiconductors to which it gave 1 to 4 eV, HSE06 missed the measured gap by 0.3 eV on average, and was up to about 1 eV too narrow in ionic ones."}, "notes": ["The change that spin–orbit coupling makes to the gap is from HSE06 made self-consistent with it.", "In our tests on 16 gaps under 4 eV, HSE06 with the coupling was 0.2 eV narrower than measured on average, and it can be 1 eV narrower in an ionic crystal."], "values": {"band_gap_eV": 3.71, "gap_type": "indirect", "valence_top_at": "A", "conduction_bottom_at": "Γ", "least_direct_gap_eV": 3.8, "least_direct_gap_at": "Γ", "band_gap_with_spin_orbit_eV": 3.63, "least_direct_gap_with_spin_orbit_eV": 3.73}, "structure": {"cell": {"a": 6.84, "c": 5.285}, "sites": [["Hg", "3e", 0.5, 0, 0], ["Zr", "1b", 0, 0, 0.5], ["O", "2d", "1/3", "2/3", 0.1095], ["F", "6i", 0.139, 0.861, 0.7193]], "relaxed_in": "r²SCAN+rVV10", "starting_structure": "a guess, made by putting other elements into another crystal's structure, and relaxing or resizing it with learned potentials"}, "ground_state": {"method": "r²SCAN+rVV10", "program": "dft", "energy_above_hull_meV_per_atom": 1, "band_gap_eV": 2.47, "band_gap_with_spin_orbit_eV": 2.41, "magnetic_order": "none"}, "notes_on_the_results": {"notes": ["The remaining notes are on the crystal's structure and ground state.", "The crystal's relaxation began in space group C2/m with 12 atoms in the primitive cell, and ended within 0.03 Å of the higher symmetry of space group P-3m1."]}, "run_times": {"this_property": ["HSE06 single point with band energies, 2 runs (12 atoms): 11 s (30 k-points, bands at 1 k-point) and 16 s (48 k-points, bands at 3 k-points) on 16 vCPUs (AMD EPYC).", "HSE06+SOC single point with band energies (12 atoms, 30 k-points, bands at 1 k-point): 2.2 min on 16 vCPUs (AMD EPYC).", "Together these used 43 vCPU-minutes."]}}